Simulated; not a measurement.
{"formula": "NaSr2CmTi4O12", "space_group": "P-42m", "property": "effective masses", "method": {"name": "r²SCAN without spin–orbit coupling or phonons, as the bare bands' conductivity masses, averaged over each edge's carriers at 300 K", "program": "The DFT code and BoltzTraP2 26.3.1"}, "notes": ["A carrier's mass is the harmonic mean over directions.", "The distance to the next band is the least at one k-point, among the states within 0.1 eV of the edge.", "A density-of-states mass is that of one band with both spins which would hold as many carriers.", "The moments are held in their order, which a real crystal may have lost at 300 K. Another order, even of nearly the same energy, can halve or double a heavy mass.", "In reality an actinide's 5f bands are much changed by spin–orbit coupling and by correlation, which are left out, so the figures for any edge that is made of them are only a rough guide.", "The remaining notes are on the crystal's structure and ground state.", "One compound that might be among its lowest competing phases, Na₉Sr₂Cm₉Ti₂₀O₆₀ (structure by analogy, space group Pm, with 100 atoms in its primitive cell), went uncalculated, so the energy above the hull may be too low.", "Nearly all the compounds of Cm from which the hull is built are copies of like elements' compounds, so a missing competing phase is likelier than usual.", "The gap in r²SCAN is typically 20 to 30% too narrow, by our tests.", "With spin–orbit coupling a gap in r²SCAN is usually too narrow, so it needn't be nearer the real one than the gap without.", "r²SCAN can choose the wrong magnetic order, or give one to a crystal that really has none."], "caution": "Some of these results are doubtful; see the notes after them.", "values": {"electron_mass_mₑ": 0.84, "electron_masses_by_direction_mₑ": {"in the ab plane": 1.2, "along c": 0.52}, "electron_density_of_states_mass_mₑ": 0.65, "effective_density_of_conduction_states_at_300_K_per_cm3": 1.3e+19, "conduction_bottom_at": "M", "distance_to_the_next_conduction_band_of_its_spin_eV": 0.21, "distance_to_the_conduction_bottom_of_the_other_spin_eV": 0.11, "hole_mass_mₑ": 3.0, "hole_masses_by_direction_mₑ": {"in the ab plane": 4.5, "along c": 1.8}, "hole_density_of_states_mass_mₑ": 3.8, "effective_density_of_valence_states_at_300_K_per_cm3": 1.8e+20, "valence_top_at": "Γ", "distance_to_the_next_valence_band_of_its_spin_eV": 0.0, "distance_to_the_valence_top_of_the_other_spin_eV": 0.08}, "structure": {"cell": {"a": 5.45, "c": 7.822}, "sites": [["Na", "1a", 0, 0, 0], ["Sr", "1b", 0.5, 0.5, 0.5], ["Sr", "1c", 0, 0, 0.5], ["Cm", "1d", 0.5, 0.5, 0], ["Ti", "4m", 0, 0.5, 0.2463], ["O", "2e", 0.5, 0, 0], ["O", "2f", 0.5, 0, 0.5], ["O", "4n", 0.215, 0.215, 0.2492], ["O", "4n", 0.2964, 0.2964, 0.7598]], "relaxed_in": "r²SCAN", "starting_structure": "a guess, made by putting other elements into another crystal's structure, with its cell estimated from like compounds, by learned potentials and a fit to DFT's volumes"}, "ground_state": {"method": "r²SCAN", "program": "dft", "energy_above_hull_meV_per_atom": 16, "magnetic_order": "ferromagnetic", "kind_of_order_is_decided_in_this_method": false}, "notes_on_the_results": {"notes": ["Two bands of one spin meet at the valence top, to within 5 meV.", "HSE06 puts the valence top at M, so the holes' masses may differ from these.", "The remaining notes are on the crystal's structure and ground state.", "The magnetic order is undecided, since the lowest states are too close to rank with confidence.", "The gap depends on the order: in r²SCAN and on the same k-points, another state, with opposed spins and no net moment, has a gap that is 0.15 eV wider."], "on_the_method": {"known_error": "We have no test on magnets or on bands as narrow as its holes', whose masses depend strongly on the functional, and whose real carriers often hop as small polarons."}}, "run_times": {"this_property": ["r²SCAN single point with band energies, 6 runs (20 atoms, 192 k-points, spin-polarised): from 42 s (bands at 32 k-points) to 3.2 min (bands at 320 k-points) on 16 vCPUs (Intel Xeon), summing to 11 min.", "BoltzTraP2, band interpolation and Boltzmann transport (20 atoms, 18 bands, 469 irreducible k-points): 14 s on 4 vCPUs (Intel Xeon).", "Together these used 2.9 vCPU-hours."]}}